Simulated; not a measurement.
{"formula": "Ca2PtGa10", "space_group": "I4/mmm", "property": "electric field gradients and quadrupole couplings", "method": {"name": "r²SCAN", "program": "dft", "known_error": "In our tests on 74 crystals, 83 quadrupole couplings of various elements lay typically 10% from the measured ones, and within 25% four times in five, though small ones can be far off."}, "notes": ["Spin–orbit coupling is left out, which can move the gradients at and beside Pt. In our tests it moved some heavy elements' by next to nothing, and Bi's in Bi₂Se₃ by over half."], "caution": "Some of these results are doubtful; see the notes after them.", "values": {"sites": null}, "structure": {"cell": {"a": 4.277, "c": 27.288}, "sites": [["Ca", "4e", 0, 0, 0.1447], ["Pt", "2a", 0, 0, 0], ["Ga", "4d", 0, 0.5, 0.25], ["Ga", "4e", 0, 0, 0.304], ["Ga", "4e", 0, 0, 0.3935], ["Ga", "8g", 0, 0.5, 0.052]], "relaxed_in": "r²SCAN", "starting_structure": "a guess, made by putting other elements into another crystal's structure, and relaxing or resizing it with learned potentials"}, "ground_state": {"method": "r²SCAN", "program": "dft", "energy_above_hull_meV_per_atom": 0, "magnetic_order": "none"}, "notes_on_the_results": {"notes": ["The gradients are for atoms at rest. Vzz is the tensor's principal value of largest size, in 10²¹ V/m², and η its asymmetry. A site's number counts its element's sites in the structure's order. None is given as a value, since a gradient at Pt didn't settle.", "The gradient at Pt didn't settle, since its Vzz of about +2.22 changes by 0.96 on a coarser mesh of k-points.", "Vzz at other sites: Ca +1.35, Ga1 −5.16, Ga2 −3.33, Ga3 −1.98, Ga4 +6.32.", "At another element's site that isn't called unsure, a coarser mesh of k-points may change the gradient by up to a quarter, or by 0.04 × 10²¹ V/m² where it is small."]}, "run_times": {"this_property": ["r²SCAN single point with electric field gradients (13 atoms, 1,125 k-points, 800 eV cutoff): 43 s on 16 vCPUs (AMD EPYC).", "r²SCAN single point with electric field gradients (13 atoms, 400 k-points, 800 eV cutoff): 99 s on 4 vCPUs (AMD EPYC).", "Together these used 18 vCPU-minutes."]}}